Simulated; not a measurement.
{"formula": "Ca6NiN5", "space_group": "P6_3/mcm", "property": "altermagnetism and spin splitting", "method": {"name": "r²SCAN", "program": "dft", "known_error": "Its classing of a given order agreed with a second analysis for all 137 antiferromagnets in our tests, so it is as sure as the calculated order and structure."}, "notes": ["These values belong to the calculated collinear order, which may well not be the real one, and another order would have others.", "The remaining notes are on the crystal's structure and ground state.", "r²SCAN can choose the wrong magnetic order, or give one to a crystal that really has none."], "caution": "The crystal's structure or ground state is in some doubt; see the notes after the results.", "structure": {"cell": {"a": 6.166, "c": 12.215}, "sites": [["Ca", "12k", 0.3944, 0, 0.1208], ["Ni", "2a", 0, 0, 0.25], ["N", "4d", "1/3", "2/3", 0], ["N", "6g", 0.7101, 0, 0.25]], "relaxed_in": "r²SCAN", "starting_structure": "a guess, made by putting other elements into another crystal's structure, and relaxing or resizing it with learned potentials"}, "values": {"is_altermagnet": false, "largest_spin_moment_within_a_sphere_μB": 0.43}, "ground_state": {"method": "r²SCAN", "program": "dft", "energy_above_hull_meV_per_atom": 49, "magnetic_order": "antiferromagnetic"}, "notes_on_the_results": {"notes": ["In the calculated order, spins are opposed in all of the Ni–Ni pairs at 6.11 Å and in 2/3 at 6.17 Å. The real crystal's pattern can be another.", "It isn't an altermagnet, since a translation takes one spin's atoms to the other's, which makes the two spins' bands the same at every k-point. None of the orders that were searched is one.", "The remaining notes are on the crystal's structure and ground state.", "In its magnetic order, a distortion strains the crystal by up to 0.7% and shifts atoms by up to 0.07 Å, which is averaged out in the structure that is given.", "Without a U, the gap in r²SCAN of a compound with moments on an open d shell can be several times too narrow."]}}